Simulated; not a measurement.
{"what": "One Ar atom of 50 eV hits bare MgO(100), along the normal, as an ion from a plasma would", "aimed_at": "point 1 of an evenly scattered sequence", "series": "Other records change one of the energy, the projectile, the angle, the aim and the surface.", "method": "Born–Oppenheimer dynamics on r²SCAN forces from plane-wave PAW DFT in VASP, at a cutoff of 400 eV, with the PAW files Mg_pv, O_GW_new and Ar_GW, the Γ point, Gaussian smearing of 0.08 eV and no dipole correction. Our script moved the atoms by velocity Verlet, with a varying time step. The slab was relaxed in r²SCAN, to forces of 0.03 eV/Å, and starts at rest, with no thermal or zero-point motion. The Ar arrives as a neutral atom with 50 eV far from the surface, and stands for an ion that has been neutralised on its way in. The atoms at the slab's back are on weak springs, with friction and a mass of at least 16 daltons, so that they take up the shock as a deep solid would. Atoms over 4.7 Å to the side of the first contact have a weaker friction, which takes up what would have spread sideways, unless the projectile has touched them or they're off their sites. Spin-polarised states are tried as atoms come loose. They're also tried every 70 steps while a bond is broken. If a trial's state is lower, and the atom or group that gains the moment is loose, that gets the difference back as motion, having been pulled back by too high a state. Otherwise the difference is lost. Whatever comes clear of the slab is taken out of the cell, and its energy is corrected for the rest of its way by calculating it and the slab apart. The run ends 60 fs after the last atom had 1 eV or was on its way out, or at a limit of time or steps. It goes on for up to 510 fs after the hardest collision while a halogen, or a projectile heavier than He, is driven in and most of the energy is potential, since it may then rebound. If a bond has changed, an atom other than H is over 2 Å from its place, or the slab has gained or lost an atom, it's then relaxed with its back held, which is a sudden quench.", "surface": "The slab was cut from the bulk crystal, with 3 planes, of which the lowest is held. Its back is bare and relaxed. For this impact it was thickened by 6.2 Å of its crystal. The cell is Mg₉₆O₉₆, over 141 Å², and 10.5 Å thick. Here only 32 atoms count as its back, and the rest are free.", "known_errors": "This is one trajectory, and no yield or mean. The first collision changes smoothly with the aim and the energy, but what leaves and what damage stays can change wholly with a shift of a few tenths of an Å, as a real surface's vibrations would bring. The surface is undamaged, where one under a plasma is soon disordered. The electrons stay in their ground state, so an ion's neutralisation energy and any heating of the electrons are left out. Along the part of its path that lies no more than 1 Å outside the slab, Lindhard and Scharff's formula puts the projectile's loss to them at 1.6 eV (3% of its energy), which is only a rough guide for so slow an atom, and ignores the slab's gap, which should lessen it. The usual cells' sizes and frictions were tested with the learned potential NEP89 and a ZBL repulsion, on 780 impacts of Ar at 25 to 75 eV on 13 surfaces, against cells of about 800 to 1,500 atoms, which for the amorphous ones were wider but no deeper. The projectile's fate was the same in 97%, and the energy that it kept differed by a mean 0.4% of the impact's. Where either cell lost an atom off its top, both lost as many in about 70%. The counts of broken bonds differed by 28% of their mean. This sort of impact hasn't been checked against measurements.", "doubts": ["Some of these results are doubtful; see the notes after them."], "depths": "Depths count down from the host's top, which is the highest atom of its own elements in the slab at rest, outside any loose molecule, and are negative above that. Bonds are judged by distance.", "first_atoms_near_the_line_of_flight_in_r²SCAN": [{"atom": "O", "depth_Å": 0.0, "off_the_line_by_Å": 1.09, "bonded_to": "5 Mg", "its_shortest_bond_Å": 2.08, "Bader_charge_e": -1.73}, {"atom": "Mg", "depth_Å": 0.04, "off_the_line_by_Å": 1.11, "bonded_to": "5 O", "its_shortest_bond_Å": 2.06, "Bader_charge_e": 1.73}, {"atom": "Mg", "depth_Å": 2.1, "off_the_line_by_Å": 1.08, "bonded_to": "6 O", "its_shortest_bond_Å": 2.09, "Bader_charge_e": 1.73}, {"atom": "O", "depth_Å": 2.11, "off_the_line_by_Å": 1.11, "bonded_to": "6 Mg", "its_shortest_bond_Å": 2.06, "Bader_charge_e": -1.73}], "outcome_in_r²SCAN": "The Ar is reflected, and keeps 7.72 eV (15.4% of its energy). Nothing else leaves within 385 fs. No bond is left broken or new.", "the_trajectory_in_r²SCAN": {"fs": 385, "steps": 169, "the_projectile's_greatest_depth_Å": 1.1, "its_closest_approaches_Å": {"Mg": 1.52, "O": 1.6}, "what_came_clear": [{"what": "Ar", "through": "the top", "clear_after_fs": 236, "kinetic_energy_far_away_eV": 7.72, "degrees_from_the_normal": 5, "turned_by_degrees": 175, "cost_of_the_rest_of_its_way_when_taken_out_eV": 0.02}], "greatest_kinetic_energy_of_one_of_the_slab's_atoms_eV": {"Mg": {"in_the_trajectory": 12.73, "from_a_head-on_collision_of_two_free_atoms": 47.04}, "O": {"in_the_trajectory": 9.25, "from_a_head-on_collision_of_two_free_atoms": 40.84}}, "where_the_energy_is_at_the_end_eV": {"the_motion_of_all_that_left": 7.72, "the_motion_of_all_that_stayed": 12.62, "potential_energy": 11.85, "taken_up_by_friction": 18.93, "lost_by_the_total's_error": -1.13}, "some_steps": {"columns": ["fs", "the projectile's depth, Å", "its kinetic energy, eV", "its nearest atom, Å", "the slab's kinetic energy, eV", "the potential energy, eV"], "rows": [[0.8, -3.87, 50.04, "O 4.02", 0.0, -0.04], [5.0, -3.22, 50.05, "O 3.40", 0.0, -0.04], [9.2, -2.57, 49.85, "O 2.79", 0.0, 0.17], [13.4, -1.92, 48.25, "O 2.22", 0.02, 1.76], [17.8, -1.28, 39.56, "Mg 1.74", 0.79, 9.7], [21.9, -0.77, 22.53, "Mg 1.52", 8.2, 19.43], [23.1, -0.65, 18.41, "Mg 1.54", 12.62, 19.09], [32.2, 0.0, 8.1, "Mg 1.98", 21.0, 21.0], [125.9, 0.71, 1.44, "Mg 2.05", 16.41, 28.45], [169.5, -1.11, 6.48, "Mg 2.38", 13.25, 23.43], [202.3, -3.06, 7.77, "Mg 3.14", 14.83, 19.0], [234.2, -5.0, 7.74, "Mg 4.41", 14.11, 18.16], [274.3, null, null, null, 12.55, 17.69], [358.3, null, null, null, 12.98, 12.94]]}}, "the_hardest_collision": {"about": "The step with the greatest force on the projectile, before anything had left. Its potential energy counts from the slab at rest and the projectile far away, and is a single point in each method on r²SCAN's structures.", "fs": 21.9, "depth_Å": -0.77, "nearest_atom": "Mg", "distance_Å": 1.52, "r²SCAN_force_eV_per_Å": 41.3, "the_projectile's_kinetic_energy_eV": 22.53, "potential_energy_eV": {"r²SCAN": 19.43, "r²SCAN+rVV10": 19.25, "PBEsol": 18.46, "RPBE": 20.06}, "the_methods'_spread": "1.60 eV, which is 3% of the impact's energy"}, "starting_structure": {"about": "36 atoms at and beneath the first contact, relaxed in r²SCAN. All places are in Cartesian Å, with x and y from the aim, and z from the host's top. The line of flight crosses x = y = 0 at z = 2.00.", "cell": [[11.866, 0.0, 0.0], [0.0, 11.866, 0.0], [0.0, 0.0, 24.5]], "r²SCAN_gap_on_these_k-points_eV": 4.3, "atoms": ["O 0.96 0.52 0.00", "O -2.01 0.52 0.00", "O 0.96 -2.45 0.00", "O -2.01 -2.45 0.00", "O 0.96 3.48 0.00", "O 3.92 0.52 0.00", "O -2.01 3.48 0.00", "O 3.92 -2.45 0.00", "Mg -0.54 -0.98 -0.04", "Mg -0.54 1.99 -0.04", "Mg 2.43 -0.98 -0.04", "Mg 2.43 1.99 -0.04", "Mg -3.50 -0.98 -0.04", "Mg -0.54 -3.94 -0.04", "Mg -3.50 1.99 -0.04", "Mg 2.43 -3.94 -0.04", "Mg 0.95 0.51 -2.10", "Mg -2.02 0.51 -2.10", "Mg 0.95 -2.46 -2.10", "Mg -2.02 -2.46 -2.10", "Mg 0.95 3.48 -2.10", "Mg 3.92 0.51 -2.10", "Mg -2.02 3.48 -2.10", "O -0.53 -0.97 -2.11", "O -0.53 2.00 -2.11", "O 2.44 -0.97 -2.11", "O 2.44 2.00 -2.11", "O -3.50 -0.97 -2.11", "O -0.53 -3.94 -2.11", "O -3.50 2.00 -2.11", "O 0.96 0.52 -4.19", "Mg -0.53 -0.97 -4.20", "O -2.01 0.52 -4.19", "Mg -0.53 1.99 -4.20", "O 0.96 -2.45 -4.19", "Mg 2.43 -0.97 -4.20"]}, "notes_on_the_results": {"doubts": ["The total energy rose by up to 1.13 eV (2% of the impact's energy)."]}, "run_times": ["r²SCAN relaxation in VASP (192 atoms): 1,976 s on 32 vCPUs (AMD EPYC).", "single points of a free atom or molecule in VASP, in several spin states (r²SCAN) (1 atoms): 32 s on 16 vCPUs (AMD EPYC).", "a leg of a r²SCAN trajectory in VASP, 4 runs (193 atoms): 2,746 to 7,371 s each on 32 vCPUs (Intel Xeon).", "single points in VASP (r²SCAN, r²SCAN+rVV10, PBEsol, RPBE), 2 runs (192 to 193 atoms): 446 to 692 s each on 32 vCPUs (AMD EPYC).", "single points of a free atom or molecule in VASP, in several spin states (r²SCAN, r²SCAN+rVV10, PBEsol, RPBE) (1 atoms): 54 s on 16 vCPUs (AMD EPYC).", "r²SCAN single point in VASP, with Bader's charges by critic2 (192 atoms): 339 s on 32 vCPUs (AMD EPYC)."]}